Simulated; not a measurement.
{"formula": "Na2RaSi2O6", "space_group": "P2_1", "property": "Bader charges", "method": {"name": "r²SCAN, with Bader's analysis of the density", "program": "our DFT code", "known_error": "In our tests on over 100 crystals, our DFT code's and VASP's mean charges of an element differed by 0.01 e in the median, and by about 0.3 e at most, in perchlorates, where our DFT code's match a calculation with all the electrons."}, "notes": ["Sites are numbered by element in the order of the structure's list, and are given only where an element's atoms differ by 0.05 e or more.", "A Bader charge is not an oxidation state: in a salt it's usually smaller, and in an alloy it also counts how the atoms share the space.", "Our own script averages the atoms' charges, and gives any maximum of the density on a bond between two like atoms of a non-metal or metalloid to those atoms.", "The values leave out spin–orbit coupling.", "The remaining notes are on the crystal's structure and ground state.", "Nearly all the compounds of Ra from which the hull is built are copies of like elements' compounds, so a missing competing phase is likelier than usual.", "The gap in r²SCAN is typically 20 to 30% too narrow, by our tests."], "values": {"mean_charges_e": {"Na": 0.88, "Ra": 1.68, "Si": 3.3, "O": -1.67}, "charges_of_unlike_sites_e": {"O1": -1.65, "O2": -1.71, "O3": -1.67, "O4": -1.72, "O5": -1.66, "O6": -1.65}, "mean_basin_volumes_Å3": {"Na": 8.8, "Ra": 29.0, "Si": 2.8, "O": 17.9}}, "structure": {"cell": {"a": 5.789, "b": 4.803, "c": 11.524, "beta": 91.79}, "sites": [["Na", "2a", 0.178, 0, 0.4862], ["Na", "2a", 0.3048, 0.497, 0.3267], ["Ra", "2a", 0.2522, 0.9874, 0.0992], ["Si", "2a", 0.2255, 0.0455, 0.7997], ["Si", "2a", 0.3244, 0.5391, 0.6491], ["O", "2a", 0.007, 0.4711, 0.1347], ["O", "2a", 0.1858, 0.3697, 0.7521], ["O", "2a", 0.2213, 0.4778, 0.5215], ["O", "2a", 0.2579, 0.8715, 0.6766], ["O", "2a", 0.4022, 0.9949, 0.3285], ["O", "2a", 0.4581, 0.0135, 0.8782]], "relaxed_in": "r²SCAN", "starting_structure": "a guess, made by putting other elements into another crystal's structure, with its cell estimated from like compounds, by learned potentials and a fit to DFT's volumes"}, "ground_state": {"method": "r²SCAN", "program": "our DFT code", "energy_above_hull_meV_per_atom": 5, "magnetic_order": "none"}, "run_times": {"this_property": ["Our DFT code, r²SCAN single point with Bader charges (22 atoms, 120 k-points): 33 s on 16 vCPUs (Intel Xeon)."]}}